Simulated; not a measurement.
{"formula": "Ac2TcO5", "space_group": "I4/m", "property": "orbital make-up of the electronic states", "method": {"name": "r²SCAN, with Löwdin's projections of the states", "program": "our DFT code", "known_error": "In our tests on 61 crystals, our DFT code and VASP agreed within 0.05 eV on a centre and 1 point on a share nine times in ten, but another choice of orbitals often changes a share by 10 to 60% of itself, and typically moves a centre by 0.1 eV, or by 0.3 for an early metal's d and 0.7 for a metal's p."}, "notes": ["Our DFT code projects the states on free atoms' orbitals, made orthogonal by Löwdin's method, and our own script averages over energy, so counts and shares are approximate.", "A shell's centre is the mean energy of the middle 80% of its filled states, over all its element's atoms, and its marks are the means around their 10% and 90% points. Its count includes its share of the bonds, so a formally empty shell has one too.", "What a shell has below the lowest energy that is counted, as in the 2s bands of N, O and F, is left out, so its count can be short.", "Energies are from the valence-band top, and states are counted down to −12 eV. A shell may have gaps between its marks, so its centre is a mean and needn't be a level. Weight in a distant band can pull a mark far out, and the centre too.", "The shares of the highest filled and the lowest empty state are means over any states that are degenerate with them. Those within 0.3 eV can differ, since a flatter band nearby can outweigh that state.", "The rest of the states lies in shells that aren't named, such as most elements' outer s, or in no orbital, as between the atoms. Most metals' empty p shells aren't projected on, so their neighbours' counts and shares take in part of that weight.", "The d shell of Ac is wide enough to take in part of the neighbours' states, so its weight in the filled states can be too high.", "The f shell of Ac is empty in the free atom, so its count is mixed in from other states, and its weight in the filled states depends much on the projection.", "The values leave out spin–orbit coupling."], "values": {"filled_shells": {"Ac 6d": {"electrons_per_atom": 1.0, "centre_eV": -3.08, "lower_mark_eV": -5.1, "upper_mark_eV": -1.6}, "Ac 5f": {"electrons_per_atom": 0.4, "centre_eV": -2.39, "lower_mark_eV": -4.7, "upper_mark_eV": -1.2}, "Tc 4d": {"electrons_per_atom": 4.9, "centre_eV": -4.0, "lower_mark_eV": -5.4, "upper_mark_eV": -0.3}, "O 2p": {"electrons_per_atom": 4.7, "centre_eV": -2.72, "lower_mark_eV": -5.0, "upper_mark_eV": -1.2}}, "shares_within_0.3_eV_of_the_valence_band_top_percent": {"O 2p": 53, "Tc 4d": 39, "Ac 6d": 2, "Ac 5f": 2, "the rest": 4}, "shares_within_0.3_eV_of_the_conduction_band_bottom_percent": {"Tc 4d": 59, "O 2p": 32, "Ac 6d": 5, "Ac 5f": 1, "the rest": 3}, "shares_of_the_highest_filled_state_percent": {"O 2p": 55, "Tc 4d": 38, "Ac 5f": 2, "Ac 6d": 1, "the rest": 4}, "shares_of_the_lowest_empty_state_percent": {"Tc 4d": 62, "O 2p": 27, "Ac 6d": 5, "Ac 5f": 1, "the rest": 5}}, "structure": {"cell": {"a": 9.183, "c": 6.141}, "sites": [["Ac", "8h", 0.1059, 0.3142, 0], ["Tc", "4e", 0, 0, 0.3209], ["O", "4d", 0, 0.5, 0.25], ["O", "16i", 0.0919, 0.818, 0.2495]], "relaxed_in": "r²SCAN", "starting_structure": "a guess, made by putting other elements into another crystal's structure, and relaxing or resizing it with learned potentials"}, "ground_state": {"method": "r²SCAN", "program": "our DFT code", "energy_above_hull_meV_per_atom": 0, "magnetic_order": "none"}, "notes_on_the_results": {"notes": ["The remaining notes are on the crystal's structure and ground state.", "At its size, the gap in r²SCAN is typically 20 to 40% too narrow, by our tests, and can be under half the real one."]}, "run_times": {"this_property": ["Our DFT code, r²SCAN single point with density of states (16 atoms, 6×6×6 k-mesh, 11×11×11 k-mesh for the density of states): 54 s on 16 vCPUs (Intel Xeon)."]}}